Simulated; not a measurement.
{"formula": "FrTl2F7", "space_group": "Cmmm", "property": "electric field gradients and quadrupole couplings", "method": {"name": "r²SCAN", "program": "dft", "known_error": "In our tests on 74 crystals, 83 quadrupole couplings of various elements lay typically 10% from the measured ones, and within 25% four times in five, though small ones can be far off."}, "notes": ["The gradients are for atoms at rest. Vzz is the tensor's principal value of largest size. A site's number counts its element's sites in the structure's order.", "Spin–orbit coupling is left out, which can move the gradients at and beside Tl. In our tests it moved some heavy elements' by next to nothing, and Bi's in Bi₂Se₃ by over half.", "We haven't compared a gradient at Fr and Tl with measurement, so the known error doesn't cover it.", "The remaining notes are on the crystal's structure and ground state.", "Nearly all the compounds of Fr from which the hull is built are copies of like elements' compounds, so a missing competing phase is likelier than usual.", "The gap of a halide in r²SCAN is typically 25 to 35% too narrow, by our tests.", "With spin–orbit coupling a gap in r²SCAN is usually too narrow, so it needn't be nearer the real one than the gap without."], "caution": "Some of these results are doubtful; see the notes after them.", "structure": {"cell": {"a": 6.847, "b": 11.731, "c": 4.401}, "sites": [["Fr", "2a", 0, 0, 0], ["Tl", "4j", 0, 0.3101, 0.5], ["F", "2c", 0.5, 0, 0.5], ["F", "4i", 0, 0.299, 0], ["F", "8q", 0.1891, 0.1486, 0.5]], "relaxed_in": "r²SCAN", "starting_structure": "a guess, made by putting other elements into another crystal's structure, with its cell estimated from like compounds, by learned potentials and a fit to DFT's volumes"}, "values": {"sites": {"Fr": {"Vzz_1e21_V_per_m2": 17.6, "asymmetry": 0.9}, "Tl": {"Vzz_1e21_V_per_m2": -10.7, "asymmetry": 0.47}, "F1": {"Vzz_1e21_V_per_m2": 16.1, "asymmetry": 0.16, "Vzz_axis": "along b (towards a neighbouring Tl)"}, "F2": {"Vzz_1e21_V_per_m2": 15.7, "asymmetry": 0.04, "Vzz_axis": "along c (towards a neighbouring Tl)"}, "F3": {"Vzz_1e21_V_per_m2": 8.72, "asymmetry": 0.67, "Vzz_axis": "at 23° to its shortest bond (to Tl)"}}}, "ground_state": {"method": "r²SCAN", "program": "dft", "energy_above_hull_meV_per_atom": 0, "magnetic_order": "none"}, "notes_on_the_results": {"notes": ["By Löwdin's projections, F1's p orbital along the axis of Vzz holds 1.71 electrons, and the two across it 1.95 each on average; F2's p orbital along the axis of Vzz holds 1.72 electrons, and the two across it 1.95 each on average; F3's p orbital along the axis of Vzz holds 1.77 electrons, and the two across it 1.92 each on average. These counts move charge from anions to cations, so they compare only between sites with like neighbours, and to about 0.03 electron. In our tests such counts followed large changes of a gradient, but not always those of about 10%.", "Where the asymmetry is near 1, Vzz's sign and axis say little."]}, "run_times": {"this_property": ["r²SCAN single point with electric field gradients (10 atoms, 224 k-points): 21 s on 4 vCPUs (Intel Xeon).", "r²SCAN single point (10 atoms, 224 k-points): 24 s on 4 vCPUs (Intel Xeon).", "Together these used 3.0 vCPU-minutes."]}}